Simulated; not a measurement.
{"material": "amorphous Ge₂₁Se₆₃.₂Te₁₅.₈", "family": "chalcogenide glasses", "design": {"Ge": 21, "As": 0, "Sb": 0, "Si": 0, "Ga": 0, "chalcogens": {"Se": 80, "Te": 20}}, "nominal_atomic_percent": {"Ge": 21, "Se": 63.2, "Te": 15.8}, "method": "One small cell of this glass, which a learned potential quenched from the melt. r²SCAN-D3 in the DFT code relaxed the atoms without spin, in a cell whose volume the potential had set, and HSE06 was run on the result. A gap lies between a cell's highest filled and lowest empty levels at Γ. The gap without tail states leaves about four orbitals per hundred atoms out of each band. The formation energy is from the elements' crystals, with no correction. The quench is many orders of magnitude faster than any real melt's, and the glass has no hydrogen or pores, so a deposited film may be denser or lighter. This composition may crystallise or unmix when it is really melted. In tests r²SCAN-D3 lowered the potential's resting cells by 20 to 75 meV/atom, so the potential's structures are approximate.", "check_against_measurements": "None of these values has been checked against measurements.", "atoms_in_the_cell": {"Ge": 17, "Se": 51, "Te": 13}, "shows_crystalline_order": false, "formation_energy_ev_per_atom": -0.1, "r2scan_gap_ev": 0.935, "r2scan_gap_without_tail_states_ev": 1.528, "hse06_gap_ev": 1.352, "hse06_gap_without_tail_states_ev": 2.053, "relaxation": {"converged": true, "steps": 29, "energy_change_ev": -2.414, "largest_force_left_ev_per_angstrom": 0.035}, "structure_from_the_learned_potential": {"cubic_cell_side_angstrom": 13.907, "positions_angstrom": {"Ge": [[2.921, 10.952, 10.387], [1.264, 13.664, 8.735], [9.892, 2.531, 3.169], [7.319, 8.61, 7.278], [8.258, 0.439, 11.91], [5.019, 4.002, 6.211], [12.504, 4.187, 3.113], [5.378, 9.085, 10.209], [10.432, 0.585, 0.165], [0.52, 5.276, 11.713], [3.484, 6.56, 5.512], [1.571, 10.381, 1.943], [11.888, 7.89, 11.302], [1.734, 1.963, 10.905], [0.341, 7.452, 4.342], [13.848, 2.491, 0.05], [10.129, 8.955, 9.11]], "Se": [[8.362, 10.376, 8.499], [0.691, 8.262, 6.573], [6.348, 11.795, 0.749], [3.086, 4.946, 7.2], [10.6, 9.464, 0.303], [12.754, 0.415, 0.594], [8.978, 7.016, 6.493], [7.903, 0.149, 9.598], [9.68, 2.245, 12.544], [0.635, 3.677, 2.018], [10.998, 8.086, 7.056], [9.725, 7.143, 10.619], [2.118, 4.226, 10.327], [5.666, 5.882, 4.894], [1.369, 6.54, 13.572], [8.688, 8.19, 0.866], [0.826, 0.346, 6.461], [13.609, 6.804, 10.086], [2.568, 12.167, 12.415], [1.107, 11.3, 8.901], [11.465, 11.763, 5.804], [9.538, 12.61, 12.907], [10.644, 4.16, 1.61], [5.951, 9.531, 5.59], [6.861, 9.134, 12.026], [11.862, 2.324, 4.475], [11.766, 10.086, 10.378], [4.37, 2.057, 4.98], [8.741, 7.819, 3.193], [5.022, 11.289, 9.33], [12.256, 6.147, 4.465], [9.149, 0.526, 2.185], [6.001, 7.314, 8.756], [8.563, 2.885, 6.608], [8.005, 3.394, 4.373], [7.454, 5.608, 13.226], [2.152, 6.152, 3.586], [3.035, 8.739, 6.341], [6.847, 13.222, 4.46], [3.132, 8.623, 10.818], [13.643, 0.878, 10.181], [4.304, 4.374, 1.22], [3.62, 9.434, 2.535], [6.69, 3.575, 7.865], [12.233, 7.814, 13.646], [6.099, 0.768, 12.895], [12.66, 3.845, 12.402], [13.607, 9.209, 2.862], [2.117, 1.841, 13.232], [3.276, 0.721, 9.552], [5.354, 2.6, 11.575]], "Te": [[6.827, 4.168, 1.333], [5.084, 13.009, 2.58], [9.824, 13.662, 6.305], [3.879, 6.191, 13.35], [1.346, 12.862, 2.789], [0.89, 10.49, 13.318], [5.13, 9.587, 0.2], [10.844, 11.162, 3.432], [8.181, 10.175, 4.087], [7.24, 4.234, 11.066], [1.76, 12.144, 5.39], [10.372, 0.095, 8.982], [5.418, 0.222, 6.383]]}}, "structure_relaxed_by_dft": {"cubic_cell_side_angstrom": 13.907, "positions_angstrom": {"Ge": [[2.81, 10.904, 10.454], [1.445, 13.65, 8.596], [9.985, 2.702, 3.226], [7.248, 8.768, 7.341], [8.041, 0.312, 12.109], [5.16, 4.287, 5.816], [12.714, 4.044, 3.173], [5.194, 8.967, 10.298], [10.292, 0.659, 0.247], [0.726, 5.132, 11.679], [3.718, 6.971, 5.441], [0.979, 10.394, 2.0], [11.853, 7.569, 11.185], [1.808, 1.843, 10.887], [0.501, 7.515, 4.438], [13.869, 2.403, 0.104], [10.159, 8.845, 9.055]], "Se": [[8.392, 10.361, 8.676], [0.859, 8.213, 6.587], [6.065, 11.464, 0.774], [3.174, 5.113, 6.821], [10.77, 9.318, 0.105], [12.649, 0.349, 0.285], [8.794, 7.133, 6.448], [7.682, 0.155, 9.802], [9.388, 2.246, 12.631], [0.806, 3.467, 2.053], [10.884, 8.094, 6.937], [9.67, 6.967, 10.448], [2.381, 4.079, 10.355], [5.91, 6.286, 4.759], [1.597, 6.327, 13.558], [8.801, 8.432, 0.945], [1.287, 0.542, 6.359], [13.586, 6.432, 10.016], [2.119, 12.074, 12.435], [1.315, 11.301, 8.622], [11.633, 11.839, 6.742], [9.41, 12.585, 13.146], [10.888, 4.182, 1.605], [5.818, 9.869, 5.821], [6.573, 8.621, 12.217], [11.895, 2.268, 4.547], [11.912, 9.794, 10.319], [4.542, 2.519, 4.319], [9.095, 8.086, 3.268], [5.065, 11.29, 9.795], [12.922, 5.686, 4.842], [9.059, 0.75, 2.285], [6.056, 7.336, 8.818], [8.752, 3.014, 6.536], [8.397, 4.033, 4.374], [7.324, 5.418, 13.243], [2.519, 6.876, 3.367], [3.56, 9.1, 6.434], [6.3, 13.147, 3.713], [2.884, 8.542, 10.674], [13.75, 0.977, 9.878], [4.305, 4.535, 1.478], [3.202, 9.934, 2.835], [6.619, 3.535, 7.549], [12.16, 7.467, 13.533], [5.885, 0.321, 13.042], [12.822, 3.744, 12.37], [13.288, 8.831, 2.783], [2.06, 1.612, 13.249], [3.416, 0.556, 9.704], [5.141, 2.436, 12.002]], "Te": [[6.761, 3.795, 1.126], [4.184, 12.34, 2.228], [9.992, 13.884, 6.613], [4.127, 6.086, 13.323], [0.588, 12.857, 2.869], [0.577, 10.235, 13.336], [4.975, 8.962, 0.254], [11.151, 11.633, 4.277], [8.686, 10.459, 4.115], [6.837, 3.938, 11.046], [2.25, 12.437, 5.07], [9.959, 1.12, 9.072], [5.46, 0.526, 5.625]]}}, "run_times": ["a learned potential's quench at 0.5 K/ps in LAMMPS, 4 melts to a run, 4 runs (399 to 400 atoms): 3,945 to 5,637 s each on 4 vCPUs (AMD EPYC, Intel Xeon).", "a learned potential's quench of 6 small cells in LAMMPS (81 atoms): 280 s on 4 vCPUs (AMD EPYC).", "r²SCAN-D3 relaxation, 6 runs (80 to 82 atoms): 162 to 786 s each on 16 vCPUs (AMD EPYC, Intel Xeon).", "r²SCAN-D3 single point, 6 runs (80 to 82 atoms): 11 to 46 s each on 16 vCPUs (AMD EPYC, Intel Xeon).", "HSE06 single point, 6 runs (80 to 82 atoms): 34 to 54 s each on 16 vCPUs (AMD EPYC, Intel Xeon)."]}